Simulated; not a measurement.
{"material": "P4₂/mnm TiO₂(110) on R-3m RbLaO₂(10-14)", "family": "junctions of semiconductors and insulators", "design": {"substrate": "RbLaO2", "film": "TiO2", "fit": 1}, "method": "One abrupt interface between two stoichiometric slabs in vacuum, at 0 K, with the film strained to the substrate. Indices are on the axes of each space group's standard setting. Each crystal was relaxed beforehand in r²SCAN+rVV10 in VASP. The learned potential PET-MAD ranked its faces and endings, and with D3 chose the arrangement, and but for magnetic metals and some other magnets set the film's thinning and inner displacements and each slab's far face, which DFT holds as they are. r²SCAN+rVV10 in our DFT code (PAW, 480 eV, dipole correction) relaxed up to 6 Å on each side of the interface, and the same atoms of each slab alone, for up to three pairs of endings. The values are those of the pair with the highest work of separation less the cost of its two cuts, which is the potential's less what the bare slabs gain in DFT. Band edges are those of the unstrained bulk crystals in HSE06, plus any spin–orbit shift from r²SCAN in VASP, lined up by the atoms' potentials in each slab's middle, and followed to the interface along any field there.", "check_against_measurements": {"summary": "The valence offsets were compared with published measurements on 103 pairs, whatever face was measured, and the conduction offsets on 40, many of them derived from measured gaps. They were 0.91 and 0.93 eV off (root mean square). Half of the valence offsets were within 0.38 eV, but 19 missed by over 1 eV, and the worst by 3.9 eV. Sorted afterwards, those with a face that is said to be made neutral by a partly filled plane, or with a warning of a field, did no better than predicting no change, and those with a gap of over 6 eV were about 1.2 eV off. The work and the dipole are unchecked. About a fifth of the library was added after this comparison: most of its magnets, ordered alloys and semimetals, every crystal of over 24 atoms, and those with Pr, Nd or a noble gas.", "properties": {"valence offset": {"bar": "missed, with a mean error in a change of 0.92 eV, against a bar of 0.35 and 1.76 for predicting no change", "least_change_taken_as_resolved": "0.95 eV"}, "conduction offset": {"bar": "missed, with a mean error in a change of 0.70 eV, against a bar of 0.35 and 1.42 for predicting no change", "least_change_taken_as_resolved": "0.95 eV"}}}, "known_limit": "Our DFT code often warns that a k-mesh, which is shifted off Γ, lacks the crystal's symmetry. For 107 bulk crystals with that warning, the HSE06 gaps were within 0.1 eV of VASP's. Its effect on the slabs is untested.", "warnings": ["Nothing tests how far the two crystals would react in time, or whether this interface could be grown. Other faces, endings or oxygen contents can give very different values."], "substrate": {"formula": "RbLaO2", "space_group": "R-3m", "lattice_lengths_A": [3.722, 3.722, 19.47], "face": "(10-14)", "cells_in_the_ending": 1, "outer_planes_before_relaxing": "RbLaO, O at 0.5 Å, RbLaO at 2.8 Å", "on_the_relaxed_bare_face": "each element's outermost atom lies at a depth of 0.0 Å for Rb, 0.1 Å for O and 0.3 Å for La", "hse06_gap_eV": 4.75, "r2scan_rvv10_gap_without_spin_orbit_coupling_eV": 3.78, "spin_orbit_coupling_included": true, "bare_ionisation_energy_eV": 4.5, "bare_electron_affinity_eV": -0.25}, "film": {"formula": "TiO2", "space_group": "P4_2/mnm", "lattice_lengths_A": [4.587, 4.587, 2.957], "face": "(110)", "cells_in_the_ending": 1, "outer_planes_before_relaxing": "O, Ti₂O₂ at 1.3 Å, O at 2.5 Å", "on_the_relaxed_bare_face": "each element's outermost atom lies at a depth of 0.0 Å for O and 1.1 Å for Ti", "note": "The lattice lengths are the unstrained crystal's, and the bare levels the strained film's.", "hse06_gap_eV": 3.37, "r2scan_rvv10_gap_without_spin_orbit_coupling_eV": 2.21, "spin_orbit_coupling_included": false, "bare_ionisation_energy_eV": 8.08, "bare_electron_affinity_eV": 4.7}, "fit": "3 cells of TiO₂(110) on 2 of RbLaO₂(10-14), with [1-1-1] along [1-210], in 58.0 Å² and 164 atoms; the film is strained by +4.5% and −3.6% in the plane and +0.7% along its normal", "values": {"valence_offset_eV": -0.78, "conduction_offset_eV": -2.15, "work_of_separation_J_per_m2": 1.29, "shortest_distance_across_A": 1.74, "interface_dipole_eV": 2.79, "alignment": "staggered (type II), with the lower conduction edge in TiO₂ and the higher valence edge in RbLaO₂"}, "standard_errors": {}, "definitions": {"valence_offset_eV": "The film's valence edge less the substrate's.", "conduction_offset_eV": "The film's conduction edge less the substrate's.", "work_of_separation_J_per_m2": "The energy to part the interface into two relaxed slabs, with the film still strained.", "shortest_distance_across_A": "The shortest distance between an atom of the substrate and one of the film.", "interface_dipole_eV": "How far joining raises the film's levels against the substrate's, from where a common vacuum level puts them."}, "search": ["the learned potential PET-MAD, with D3's dispersion, relaxed 32 placings, and has a work of separation of 1.49 J/m² for this one", "RbLaO₂ ends, before relaxing and in one cell of its face, in RbLaO, O at 0.5 Å, RbLaO at 2.8 Å", "TiO₂ ends, before relaxing and in one cell of its face, in O, Ti₂O₂ at 1.3 Å, O at 2.5 Å"], "other_endings": [], "bonding": "shortest distance across 1.74 Å (Ti–O, the film's atom first); contacts within 1.17 times their covalent radii and 0.7 Å of both atoms' shortest: Ti–O 1.7 per nm² at 1.74 Å, O–La 6.9 per nm² at 2.58–3.15 Å, O–Rb 8.6 per nm² at 2.74–3.20 Å, Ti–Rb 1.7 per nm² at 3.45 Å", "structure": {"cell_A": [[-7.445, 0.0, 0.0], [-3.722, -7.784, 0.0], [0.0, 0.0, 50.4]], "symbols": "O Rb La O O Rb La O O Rb La O O Rb La O O Rb La O O Rb La O O Rb La O O Rb La O O Rb La O O Rb La O O Rb La O O Rb La O O Rb La O O Rb La O O Ti Ti O O O O Ti Ti O O O O Ti Ti O O O O Ti Ti O O O O Ti Ti O O O O Ti Ti O O O O Ti Ti O O O O Ti Ti O O O O Ti Ti O O O O Ti Ti O O O O Ti Ti O O O O Ti Ti O O O O Ti Ti O O O O Ti Ti O O O O Ti Ti O O O O Ti Ti O O O O Ti Ti O O O O Ti Ti O O O", "substrate_atoms": 56, "positions_from_the_learned_potential_A": [[-5.58, -0.51, 6.71], [-3.72, -2.88, 6.51], [-3.72, -6.84, 6.82], [-5.58, -5.17, 7.01], [-3.72, -6.57, 9.15], [-5.58, -1.13, 9.44], [-5.59, -4.94, 9.37], [-7.44, -3.39, 9.65], [-5.58, -4.81, 11.86], [-3.72, -7.12, 12.1], [-3.72, -3.23, 12.1], [-5.58, -1.64, 12.34], [-3.72, -3.03, 14.55], [-5.58, -5.34, 14.79], [-5.58, -1.45, 14.79], [-7.44, -7.65, 15.03], [-5.58, -1.25, 17.24], [-3.72, -3.56, 17.48], [-3.72, -7.45, 17.48], [-5.58, -5.87, 17.72], [-3.69, -7.34, 19.85], [-5.68, -1.83, 20.24], [-5.55, -5.73, 20.25], [-7.39, -4.23, 20.48], [-5.48, -5.41, 22.59], [-4.13, -0.14, 22.89], [-7.5, -4.19, 23.0], [-5.75, -2.41, 23.84], [-1.86, -0.51, 6.71], [-7.44, -2.88, 6.51], [-7.45, -6.84, 6.82], [-9.31, -5.17, 7.01], [-7.44, -6.57, 9.15], [-1.86, -1.13, 9.44], [-9.31, -4.94, 9.37], [-3.72, -3.39, 9.65], [-9.31, -4.81, 11.86], [-7.44, -7.12, 12.1], [-7.44, -3.23, 12.1], [-1.86, -1.64, 12.34], [-7.44, -3.03, 14.55], [-9.31, -5.34, 14.79], [-1.86, -1.45, 14.79], [-3.72, -7.65, 15.03], [-1.86, -1.25, 17.24], [-7.44, -3.56, 17.48], [-7.44, -7.45, 17.48], [-9.31, -5.87, 17.72], [-7.48, -7.34, 19.88], [-1.87, -1.85, 20.07], [-9.31, -5.7, 20.16], [-3.74, -4.12, 20.47], [-9.36, -5.6, 22.51], [-0.58, -0.15, 23.32], [-3.48, -3.99, 22.96], [-1.76, -2.62, 22.52], [-5.85, -2.44, 43.89], [-8.96, -3.74, 42.44], [-5.24, -3.75, 42.8], [-7.19, -4.52, 42.77], [-9.47, -5.55, 42.75], [-5.85, -2.44, 41.34], [-8.93, -3.73, 40.62], [-5.71, -2.41, 39.47], [-8.13, -4.94, 39.28], [-2.77, -5.77, 39.37], [-6.44, -4.25, 39.35], [-8.94, -3.73, 38.08], [-5.84, -2.43, 37.37], [-8.94, -3.73, 36.09], [-5.22, -3.73, 36.09], [-7.13, -4.5, 36.09], [-9.52, -5.56, 36.09], [-5.84, -2.43, 34.82], [-8.94, -3.73, 34.1], [-5.84, -2.43, 32.83], [-8.32, -5.03, 32.83], [-2.78, -5.8, 32.83], [-6.42, -4.26, 32.83], [-8.94, -3.73, 31.55], [-5.84, -2.43, 30.84], [-9.04, -3.72, 29.53], [-5.39, -3.73, 29.54], [-7.12, -4.5, 29.54], [-9.54, -5.58, 29.56], [-5.82, -2.43, 28.32], [-8.98, -3.74, 27.53], [-5.74, -2.42, 25.59], [-8.54, -5.15, 26.26], [-2.87, -5.87, 26.07], [-6.35, -4.21, 26.03], [-8.96, -3.8, 25.0], [-4.6, -5.03, 43.89], [-7.72, -6.33, 42.44], [-4.0, -6.34, 42.8], [-5.95, -7.12, 42.77], [-4.51, -0.36, 42.75], [-4.61, -5.03, 41.34], [-7.69, -6.32, 40.62], [-4.47, -5.0, 39.47], [-6.89, -7.54, 39.28], [-5.25, -0.58, 39.37], [-5.2, -6.85, 39.35], [-7.7, -6.33, 38.08], [-4.6, -5.03, 37.37], [-7.7, -6.33, 36.09], [-3.98, -6.33, 36.09], [-5.88, -7.09, 36.09], [-4.56, -0.37, 36.09], [-4.6, -5.03, 34.82], [-7.7, -6.33, 34.1], [-4.6, -5.03, 32.83], [-7.08, -7.62, 32.83], [-5.26, -0.61, 32.83], [-5.18, -6.86, 32.83], [-7.7, -6.33, 31.55], [-4.6, -5.03, 30.84], [-7.61, -6.33, 29.57], [-3.87, -6.27, 29.74], [-5.88, -7.06, 29.55], [-4.55, -0.35, 29.55], [-4.6, -5.03, 28.27], [-7.72, -6.33, 27.57], [-4.73, -5.0, 26.49], [-6.99, -7.57, 26.22], [-5.32, -0.59, 26.09], [-5.12, -6.84, 26.11], [-7.66, -6.27, 25.03], [-10.81, -7.63, 43.89], [-2.75, -1.14, 42.44], [-6.48, -1.15, 42.8], [-0.98, -1.93, 42.77], [-3.27, -2.95, 42.75], [-10.82, -7.63, 41.34], [-2.73, -1.13, 40.62], [-10.67, -7.6, 39.47], [-1.93, -2.35, 39.28], [-4.01, -3.18, 39.37], [-7.68, -1.66, 39.35], [-2.74, -1.14, 38.08], [-10.8, -7.62, 37.37], [-2.74, -1.14, 36.09], [-6.46, -1.14, 36.09], [-0.92, -1.9, 36.09], [-3.31, -2.96, 36.09], [-10.8, -7.62, 34.82], [-2.74, -1.14, 34.1], [-10.8, -7.62, 32.83], [-2.12, -2.43, 32.83], [-4.02, -3.2, 32.83], [-7.66, -1.67, 32.83], [-2.74, -1.14, 31.55], [-10.8, -7.62, 30.84], [-2.62, -1.15, 29.53], [-6.25, -1.12, 29.56], [-0.94, -1.91, 29.54], [-3.3, -2.97, 29.54], [-10.82, -7.63, 28.3], [-2.7, -1.15, 27.53], [-10.76, -7.7, 26.54], [-2.05, -2.4, 26.16], [-4.01, -3.32, 25.91], [-7.64, -1.61, 25.96], [-2.78, -1.12, 25.01]], "relaxed_positions_A": [[-5.58, -0.51, 6.71], [-3.72, -2.88, 6.51], [-3.72, -6.84, 6.82], [-5.58, -5.17, 7.01], [-3.72, -6.57, 9.15], [-5.58, -1.13, 9.44], [-5.59, -4.94, 9.37], [-7.44, -3.39, 9.65], [-5.58, -4.81, 11.86], [-3.72, -7.12, 12.1], [-3.72, -3.23, 12.1], [-5.58, -1.64, 12.34], [-3.72, -3.03, 14.55], [-5.58, -5.34, 14.79], [-5.58, -1.45, 14.79], [-7.44, -7.65, 15.03], [-5.58, -1.25, 17.24], [-3.72, -3.56, 17.48], [-3.72, -7.45, 17.48], [-5.58, -5.87, 17.72], [-3.69, -7.3, 19.91], [-5.66, -1.81, 20.16], [-5.56, -5.73, 20.24], [-7.39, -4.18, 20.51], [-5.5, -5.4, 22.6], [-4.09, -0.12, 22.86], [-7.52, -4.14, 22.94], [-5.75, -2.39, 23.89], [-1.86, -0.51, 6.71], [-7.44, -2.88, 6.51], [-7.45, -6.84, 6.82], [-9.31, -5.17, 7.01], [-7.44, -6.57, 9.15], [-1.86, -1.13, 9.44], [-9.31, -4.94, 9.37], [-3.72, -3.39, 9.65], [-9.31, -4.81, 11.86], [-7.44, -7.12, 12.1], [-7.44, -3.23, 12.1], [-1.86, -1.64, 12.34], [-7.44, -3.03, 14.55], [-9.31, -5.34, 14.79], [-1.86, -1.45, 14.79], [-3.72, -7.65, 15.03], [-1.86, -1.25, 17.24], [-7.44, -3.56, 17.48], [-7.44, -7.45, 17.48], [-9.31, -5.87, 17.72], [-7.48, -7.3, 19.94], [-1.86, -1.85, 20.06], [-9.32, -5.7, 20.15], [-3.75, -4.08, 20.51], [-9.38, -5.57, 22.54], [-0.53, -0.11, 23.26], [-3.53, -3.96, 22.91], [-1.77, -2.57, 22.56], [-5.85, -2.43, 43.94], [-8.96, -3.72, 42.49], [-5.24, -3.74, 42.84], [-7.19, -4.51, 42.82], [-9.47, -5.54, 42.8], [-5.86, -2.43, 41.38], [-8.93, -3.71, 40.67], [-5.71, -2.39, 39.52], [-8.13, -4.93, 39.32], [-2.77, -5.76, 39.42], [-6.44, -4.24, 39.4], [-8.94, -3.72, 38.13], [-5.84, -2.42, 37.41], [-8.94, -3.72, 36.14], [-5.22, -3.72, 36.14], [-7.13, -4.49, 36.14], [-9.52, -5.55, 36.14], [-5.84, -2.42, 34.86], [-8.94, -3.72, 34.15], [-5.84, -2.42, 32.87], [-8.32, -5.02, 32.87], [-2.78, -5.78, 32.87], [-6.42, -4.25, 32.88], [-8.94, -3.72, 31.6], [-5.84, -2.42, 30.88], [-9.03, -3.7, 29.53], [-5.39, -3.72, 29.57], [-7.12, -4.48, 29.6], [-9.55, -5.56, 29.61], [-5.83, -2.41, 28.36], [-8.96, -3.72, 27.59], [-5.74, -2.4, 25.63], [-8.51, -5.12, 26.27], [-2.85, -5.85, 26.14], [-6.35, -4.19, 26.1], [-8.94, -3.77, 25.06], [-4.61, -5.02, 43.94], [-7.72, -6.32, 42.49], [-4.0, -6.33, 42.84], [-5.95, -7.1, 42.82], [-4.51, -0.35, 42.8], [-4.61, -5.02, 41.38], [-7.69, -6.31, 40.67], [-4.47, -4.99, 39.52], [-6.89, -7.53, 39.32], [-5.25, -0.57, 39.42], [-5.2, -6.83, 39.4], [-7.7, -6.31, 38.13], [-4.6, -5.02, 37.41], [-7.7, -6.31, 36.14], [-3.98, -6.31, 36.14], [-5.89, -7.08, 36.14], [-4.56, -0.36, 36.14], [-4.6, -5.01, 34.86], [-7.7, -6.31, 34.15], [-4.6, -5.02, 32.87], [-7.08, -7.61, 32.87], [-5.26, -0.59, 32.87], [-5.18, -6.84, 32.88], [-7.7, -6.31, 31.6], [-4.6, -5.02, 30.88], [-7.6, -6.33, 29.57], [-3.86, -6.25, 29.76], [-5.89, -7.05, 29.6], [-4.56, -0.35, 29.6], [-4.6, -5.01, 28.32], [-7.71, -6.31, 27.63], [-4.71, -4.97, 26.51], [-6.97, -7.55, 26.24], [-5.32, -0.57, 26.14], [-5.12, -6.82, 26.14], [-7.66, -6.27, 25.08], [-10.81, -7.62, 43.94], [-2.75, -1.13, 42.49], [-6.48, -1.14, 42.84], [-0.98, -1.91, 42.82], [-3.27, -2.94, 42.8], [-10.82, -7.61, 41.38], [-2.73, -1.12, 40.67], [-10.67, -7.58, 39.52], [-1.93, -2.34, 39.32], [-4.01, -3.17, 39.42], [-7.68, -1.65, 39.4], [-2.74, -1.12, 38.13], [-10.8, -7.61, 37.41], [-2.74, -1.12, 36.14], [-6.46, -1.12, 36.14], [-0.92, -1.89, 36.14], [-3.31, -2.95, 36.14], [-10.8, -7.61, 34.86], [-2.74, -1.12, 34.15], [-10.8, -7.61, 32.87], [-2.12, -2.42, 32.87], [-4.02, -3.19, 32.87], [-7.66, -1.65, 32.88], [-2.74, -1.12, 31.6], [-10.8, -7.61, 30.88], [-2.62, -1.14, 29.54], [-6.26, -1.11, 29.6], [-0.93, -1.9, 29.6], [-3.29, -2.94, 29.59], [-10.82, -7.62, 28.35], [-2.69, -1.12, 27.58], [-10.75, -7.67, 26.57], [-2.02, -2.38, 26.17], [-4.01, -3.3, 25.95], [-7.64, -1.58, 25.99], [-2.77, -1.1, 25.06]], "largest_force_eV_per_A": 0.039}, "run_times": ["structure search with the learned potential PET-MAD and D3 (164 atoms): 436 s on 16 vCPUs (AMD EPYC).", "r²SCAN+rVV10 potentials and edges of a bulk crystal in our DFT code, 2 runs (4 to 6 atoms): 4 to 8 s each on 16 vCPUs (AMD EPYC).", "HSE06 band edges of a bulk crystal in our DFT code, 2 runs (4 to 6 atoms): 6 to 8 s each on 16 vCPUs (AMD EPYC).", "r²SCAN+rVV10 relaxation of a slab in our DFT code, 3 runs (56 to 164 atoms): 77 to 446 s each on 16 vCPUs (AMD EPYC, Intel Xeon).", "r²SCAN+rVV10 single point of a slab in our DFT code, 3 runs (56 to 164 atoms): 30 to 207 s each on 16 vCPUs (AMD EPYC)."]}